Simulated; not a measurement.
{"series": "Local modes of N_O–N_O in monoclinic ZrO₂, by charge", "what_changes": "the charge", "about": "These values are gathered from the members' own records, and the series may have further members that aren't given here. A pair of members is compared in the methods that have both. The methods disagree on it if two put it in opposite orders, each by more than any stated margin, and it's otherwise too close to tell if one is within that margin. Signs are counted likewise. A percentage is null where the mean size is within the margin. Agreement between methods doesn't show that they're right.", "quantities": [{"quantity": "the harmonic wavenumber of the highest local vibrational mode of the defect's light atoms and their neighbours, in cm⁻¹", "methods_and_checks": ["Plane-wave PAW DFT in VASP, by finite displacements, in cells of 64 to 224 sites. Each method relaxes the defect itself, on one fixed lattice. A mode counts as local only outside the host's phonon bands, so a defect with none may still vibrate faster than one whose mode lies in a gap between them. Another method's value is for the mode that is highest in r²SCAN, though it may not be that method's own highest. It's r²SCAN's value times their ratio, which may be from a smaller cell or fewer k-points. A small v is a vacancy. For modes of heavier atoms, r²SCAN passed a check against 45 measured lines in semiconductors, with none in an oxide. It found no mode for one. Its harmonic values of the rest were 2.0% off on average and 9% at worst, and its changes between defects in one host were 8% off, with the right sign in 269 of the 270 that were over 3%. HSE06 was about 2% off, and PBEsol and RPBE 3 to 4% too low."], "members": [{"member": "+1", "note": "In r²SCAN it lies 41% above the host's phonon bands. The light atom with the largest share is N (50%), which is nearest to N at 1.35 Å and Zr at 2.22 Å.", "r²SCAN": 1140.0, "HSE06": 1194.0, "PBEsol": 1168.0, "RPBE": 1135.0}, {"member": "+2", "note": "In r²SCAN it lies 81% above the host's phonon bands. The light atom with the largest share is N (50%), which is nearest to N at 1.26 Å and Zr at 2.28 Å. Its spin is undecided.", "r²SCAN": 1459.0, "HSE06": 1525.0, "PBEsol": 1463.0, "RPBE": 1437.0}, {"member": "+3", "note": "In r²SCAN it lies 135% above the host's phonon bands. The light atom with the largest share is N (50%), which is nearest to N at 1.17 Å and Zr at 2.38 Å.", "r²SCAN": 1898.0, "HSE06": 1995.0, "PBEsol": 1848.0, "RPBE": 1836.0}, {"member": "+4", "note": "In r²SCAN it lies 181% above the host's phonon bands. The light atom with the largest share is N (50%), which is nearest to N at 1.11 Å and Zr at 2.57 Å.", "r²SCAN": 2264.0, "HSE06": 2409.0, "PBEsol": 2173.0, "RPBE": 2171.0}], "agreement": {"margin": 10.0, "all methods": {"on_each_member's_sign": {"agree": 4, "disagree": 0}, "on_each_pair's_order": {"agree": 6, "disagree": 0}}, "HSE06 against r²SCAN": {"on_each_member's_sign": {"agree": 4, "disagree": 0}, "on_each_pair's_order": {"agree": 6, "disagree": 0}, "mean_difference": 90.5, "mean_absolute_difference_as_percent_of_the_mean_size": 5.4, "mean_absolute_difference_in_changes_between_members_as_percent_of_their_mean_size": 8.0}, "PBEsol against r²SCAN": {"on_each_member's_sign": {"agree": 4, "disagree": 0}, "on_each_pair's_order": {"agree": 6, "disagree": 0}, "mean_difference": -27.2, "mean_absolute_difference_as_percent_of_the_mean_size": 2.6, "mean_absolute_difference_in_changes_between_members_as_percent_of_their_mean_size": 10.8}, "RPBE against r²SCAN": {"on_each_member's_sign": {"agree": 4, "disagree": 0}, "on_each_pair's_order": {"agree": 6, "disagree": 0}, "mean_difference": -45.5, "mean_absolute_difference_as_percent_of_the_mean_size": 2.7, "mean_absolute_difference_in_changes_between_members_as_percent_of_their_mean_size": 8.0}}}]}